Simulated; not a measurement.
{"formula": "FrCuF3", "space_group": "P4/mbm", "property": "Bader charges", "method": {"name": "r²SCAN, with Bader's analysis of the density", "program": "our DFT code", "known_error": "In our tests on over 100 crystals, our DFT code's and VASP's mean charges of an element differed by 0.01 e in the median, and by about 0.3 e at most, in perchlorates, where our DFT code's match a calculation with all the electrons."}, "notes": ["A Bader charge is not an oxidation state: in a salt it's usually smaller, and in an alloy it also counts how the atoms share the space.", "Our own script averages the atoms' charges, and gives any maximum of the density on a bond between two like atoms of a non-metal or metalloid to those atoms.", "The values leave out spin–orbit coupling.", "The remaining notes are on the crystal's structure and ground state.", "Nearly all the compounds of Fr from which the hull is built are copies of like elements' compounds, so a missing competing phase is likelier than usual.", "r²SCAN can choose the wrong magnetic order, or give one to a crystal that really has none."], "caution": "The crystal's structure or ground state is in some doubt; see the notes after the results.", "values": {"mean_charges_e": {"Fr": 0.94, "Cu": 1.35, "F": -0.76}, "mean_basin_volumes_Å3": {"Fr": 33.9, "Cu": 11.0, "F": 14.2}}, "structure": {"cell": {"a": 6.66, "c": 3.947}, "sites": [["Fr", "2a", 0, 0, 0], ["Cu", "2c", 0, 0.5, 0.5], ["F", "2d", 0, 0.5, 0], ["F", "4h", 0.1956, 0.6956, 0.5]], "relaxed_in": "r²SCAN", "starting_structure": "a guess, made by putting other elements into another crystal's structure, with its cell estimated from like compounds, by learned potentials and a fit to DFT's volumes"}, "ground_state": {"method": "r²SCAN", "program": "our DFT code", "energy_above_hull_meV_per_atom": 10, "magnetic_order": "antiferromagnetic"}, "notes_on_the_results": {"notes": ["The remaining notes are on the crystal's structure and ground state.", "Without a U, the gap in r²SCAN of a compound with moments on an open d shell can be several times too narrow."]}, "run_times": {"this_property": ["Our DFT code, r²SCAN single point with Bader charges (20 atoms, 108 k-points, spin-polarised): 20 s on 16 vCPUs (Intel Xeon)."]}}